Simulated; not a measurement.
{"reaction": "IrF6 + SiH2Cl2 → IrClF5 + SiH2ClF", "what": "Exchange of ligands in the gas: F on Ir changes places with Cl on the Si of SiH2Cl2.", "about": "One reaction of two uncharged molecules in the gas. The first is a precursor for atomic layer or chemical vapour deposition, a fragment of one or the product of its earlier exchanges, and the other a co-reactant, etchant, by-product or radical that it may meet. Such reactions run where doses overlap, and are only analogues of those on a surface. The reaction was listed by rule, so the same pair may react faster in another way, and its molecules may never have been made. Each is taken as a monomer, though some, such as BH3 and many of Al's, dimerise. Formulas show which atoms are joined, and no multiple bonds.", "method": {"program": "PySCF 2.15.1, in Gaussian basis sets with density fitting. Elements beyond Kr have scalar-relativistic core potentials, and lighter ones no relativity.", "search": "The learned potential OrbMol-v2 searched each molecule's shapes, conformers and spins. It sought the path from random guesses with the bonds half made, and by drawing the free molecules together, and followed each saddle down on both sides. Isomers of one complex are taken to interconvert freely.", "structures": "The lowest few forms of each molecule and the lowest path's saddles were relaxed in ωB97X-D3(BJ), in def2-TZVP with def2-SVP on C and H. So were that path's intermediates, and the reactants' complex and the deepest one where the potential binds them by over 34 kJ/mol, in one whole spin. That functional also gave the harmonic vibrations (by finite differences), the dipoles, the Mayer bond orders and the Hirshfeld charges, whose free atoms are spherical, spin-restricted Hartree–Fock ones.", "energies": "Single points on those structures in def2-TZVPD, with no counterpoise correction. ωB97M-V is the main method, and each molecule has the spin that is lowest in it. Open shells are unrestricted, and so is a singlet saddle, pair's complex or molecule with a partly filled d shell, where ωB97X-D3(BJ) finds that lower. Those states were tested for stability only in that functional, from which the others start. The d⁰ molecules of Cr, Ru and Os were tested too, unless a doubt says otherwise, but are taken as open shells only where all four functionals prefer that by 8 kJ/mol or more, since exact exchange favours it. Other singlet molecules are restricted and untested. r²SCAN has no exact exchange, and usually puts barriers too low. Spin–orbit coupling is left out, but for the levels of free O, OH and halogen atoms, which are from separate first-order PBE0 runs in our DFT code.", "CCSD(T)": "On restricted Hartree–Fock orbitals with a frozen core, in def2-TZVPP, plus MP2's change on going to def2-QZVPP. It isn't extrapolated to a complete basis. Transition metals' outer s and p shells, and the d shells of Ga to Br and In to I, are correlated in these valence bases with no counterpoise correction, which overbinds their saddles and complexes (by up to 26 kJ/mol, or 39%, in a few tests in MP2).", "thermal_terms": "Ideal gases at 1 bar, of rigid rotors with unscaled harmonic vibrations, each in one conformer. The entropy of modes under about 100 cm⁻¹ is damped by Grimme's formula. All the methods share these terms."}, "known_errors": ["Against measurements on small molecules, ωB97M-V missed three of our five marks. Its reaction enthalpies are off by 7 kJ/mol on average (8%) in 27 cases with no transition metal, which passed, and by 20 (24%) in 14 with one, which missed. Its 16 rates of abstraction are off threefold on average, which passed. Its 12 other rates are off twentyfold, and their changes between like cases by 106%, which missed. The worst are its only two of transition metals: Ti(NMe2)4 with NH3 is ten million times too slow, for no known reason, and Fe(CO)4 with H2, which changes spin, 20,000 times too fast. Its 20 activation energies are off by 7 kJ/mol (42%), which missed. In that order CCSD(T), which lacks that Ti case, is off by 6%, 16%, elevenfold, eightfold and 21%. Four more cases have no calculated rate. Nearly all the rates are of silanes and germanes, and none is of Mo, W, Ru, Rh or Ir, nor of an exchange between centres, a silylation, an addition to an oxo or a transfer of O.", "In 47 random cases with a rate, most of them small, a separate search from other random starts gave one over ten times higher in 1 (2%), by 300,000 times, and over ten times lower in 2.", "DFT refines only the potential's lowest saddle for a stage, unless that fails. "], "molecules": {"IrF6": {"spin": "quartet", "reacting_bonds": ["Ir–F 1.83 Å, order 0.96"], "charges_e": ["Ir +0.87"], "dipole_D": 0.0, "symmetry_number": 24}, "SiH2Cl2": {"spin": "singlet", "reacting_bonds": ["Si–Cl 2.04 Å, order 1.18"], "charges_e": ["Si +0.35"], "dipole_D": 1.23, "symmetry_number": 2}, "IrClF5": {"spin": "quartet", "reacting_bonds": ["Ir–Cl 2.19 Å, order 1.17"], "charges_e": ["Ir +0.78"], "dipole_D": 1.96, "symmetry_number": 4}, "SiH2ClF": {"spin": "singlet", "reacting_bonds": ["Si–F 1.59 Å, order 1.11"], "charges_e": ["Si +0.44"], "dipole_D": 1.38, "symmetry_number": 1}}, "reaction_enthalpy_at_298_K_kJ_mol": {"ωB97M-V": -74.1, "PW6B95-D3(BJ)": -84.0, "PBE0-D3(BJ)": -77.1, "r²SCAN-D4": -78.0, "CCSD(T)": -87.5, "range": "13.4 kJ/mol, 17% of their mean size", "signs": "agree"}, "of_which_zero_point_kJ_mol": -0.3, "reaction_entropy_at_298_K_J_mol_K": 20.7, "ωB97M-V_reaction_free_energy_at_1_bar_kJ_mol": {"100 °C": -81.8, "200 °C": -83.8, "300 °C": -85.8, "400 °C": -87.8}, "paths": [{"whole_spin": "quartet", "tries": 192, "path": "The lowest found, which DFT didn't confirm whole, so it has no rate. A lower one may exist.", "stages": [{"no_saddle_in_DFT": "The potential has one between the reactants' complex and an intermediate. DFT converged no saddle from it.", "electronic_energy_of_the_potentials_saddle_over_the_free_reactants_kJ_mol": {"ωB97M-V": 106.4, "PW6B95-D3(BJ)": 101.4, "PBE0-D3(BJ)": 116.0, "r²SCAN-D4": 105.7, "range": "14.6 kJ/mol, 14% of their mean size", "signs": "agree"}}, {"saddle_between": "an intermediate that of the reacting bonds has only the old Ir–F and the new Si–F and the products' complex, by descents in DFT", "imaginary_mode_cm-1": "120i", "enthalpy_over_the_free_reactants_at_298_K_kJ_mol": {"ωB97M-V": 56.5, "PW6B95-D3(BJ)": 73.0, "PBE0-D3(BJ)": 98.0, "r²SCAN-D4": 125.9, "range": "69.4 kJ/mol, 79% of their mean size", "signs": "agree"}, "of_which_zero_point_kJ_mol": -1.5, "entropy_at_298_K_J_mol_K": -119.0, "parting": ["Ir–F 2.58 Å, order 0.09", "Si–Cl 4.48 Å, order 0.00"], "forming": ["Ir–Cl 2.97 Å, order 0.21", "Si–F 1.63 Å, order 0.91"], "charge_on_the_first_reactants_atoms_e": -0.22, "spin_on_them": 2.09, "structure_Å": "Ir 0.00 0.00 0.00; F 0.78 -1.65 0.02; F 1.71 0.82 -0.14; F -1.12 -0.73 -2.21; F -0.81 1.60 -0.35; F 0.09 0.25 1.81; F -1.70 -0.81 0.25; Cl -3.11 -1.67 -4.11; Si -2.63 -1.34 -2.15; H -2.60 -2.64 -1.46; H -3.54 -0.32 -1.62; Cl 1.48 0.40 -2.55"}], "lowest_complexes_found": [{"what": "the products' complex", "enthalpy_over_the_free_reactants_at_298_K_kJ_mol": {"ωB97M-V": -85.6, "PW6B95-D3(BJ)": -86.8, "PBE0-D3(BJ)": -77.3, "r²SCAN-D4": -49.7, "range": "37.1 kJ/mol, 50% of their mean size", "signs": "agree"}, "entropy_at_298_K_J_mol_K": -131.2, "parting": ["Ir–F 3.94 Å, order 0.00", "Si–Cl 3.32 Å, order 0.07"], "forming": ["Ir–Cl 2.32 Å, order 0.72", "Si–F 1.58 Å, order 1.17"], "other_bonds_between_the_two": ["F–Si 1.90 Å, order 0.51"], "charge_on_the_first_reactants_atoms_e": -0.31, "spin_on_them": 2.06}, {"what": "a partly reacted form", "enthalpy_over_the_free_reactants_at_298_K_kJ_mol": {"ωB97M-V": 16.3, "PW6B95-D3(BJ)": 25.1, "PBE0-D3(BJ)": 48.7, "r²SCAN-D4": 85.7, "range": "69.4 kJ/mol, 158% of their mean size", "signs": "agree"}, "entropy_at_298_K_J_mol_K": -120.1, "parting": ["Ir–F 2.10 Å, order 0.29", "Si–Cl 2.06 Å, order 1.06"], "forming": ["Ir–Cl 3.99 Å, order 0.00", "Si–F 1.71 Å, order 0.73"], "charge_on_the_first_reactants_atoms_e": -0.34, "spin_on_them": 2.0}]}], "doubts": ["An open 5d shell has strong spin–orbit coupling, which is left out, and can move these energies by tens of kJ/mol."], "run_times": ["search over shapes, conformers and spins, with the learned potential OrbMol-v2, 4 runs (5 to 7 atoms): 13 to 34 s each on 4 vCPUs (AMD EPYC, Intel Xeon).", "ωB97X-D3(BJ) relaxations and vibrations, and single points in four functionals, in PySCF, 2 runs (7 atoms): 3,245 to 5,541 s each on 16 vCPUs (AMD EPYC).", "ωB97X-D3(BJ) relaxations and vibrations, and single points in four functionals, in PySCF, 2 runs (5 atoms): 51 to 66 s each on 4 vCPUs (AMD EPYC).", "search for a reaction's path, with the learned potential OrbMol-v2, 2 runs (12 atoms): 300 to 411 s each on 16 vCPUs (AMD EPYC).", "ωB97X-D3(BJ) saddle search and vibrations, and single points in four functionals, in PySCF, 2 runs (12 atoms): 3,711 to 8,587 s each on 16 vCPUs (AMD EPYC).", "ωB97X-D3(BJ) relaxation of a complex, its vibrations, and single points in four functionals, in PySCF, 2 runs (12 atoms): 2,539 to 4,392 s each on 16 vCPUs (AMD EPYC).", "CCSD(T) in a triple-zeta basis, and MP2 in that and a quadruple-zeta one, in PySCF, 2 runs (7 atoms): 3,029 to 5,488 s each on 16 vCPUs (AMD EPYC).", "CCSD(T) in a triple-zeta basis, and MP2 in that and a quadruple-zeta one, in PySCF, 2 runs (5 atoms): 50 to 63 s each on 4 vCPUs (AMD EPYC)."]}